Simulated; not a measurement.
{"material": "R-3c AlF₃(10-14) on I-42d CuInSe₂(110)", "family": "junctions of semiconductors and insulators", "design": {"substrate": "CuInSe2", "film": "AlF3", "fit": 1}, "method": "One abrupt interface between two stoichiometric slabs in vacuum, at 0 K, with the film strained to the substrate. Indices are on the axes of each space group's standard setting. Each crystal was relaxed beforehand in r²SCAN+rVV10 in VASP. The learned potential PET-MAD ranked its faces and endings, and with D3 chose the arrangement, and but for magnetic metals and some other magnets set the film's thinning and inner displacements and each slab's far face, which DFT holds as they are. r²SCAN+rVV10 in our DFT code (PAW, 480 eV, dipole correction) relaxed up to 6 Å on each side of the interface, and the same atoms of each slab alone, for up to three pairs of endings. The values are those of the pair with the highest work of separation less the cost of its two cuts, which is the potential's less what the bare slabs gain in DFT. Band edges are those of the unstrained bulk crystals in HSE06, plus any spin–orbit shift from r²SCAN in VASP, lined up by the atoms' potentials in each slab's middle, and followed to the interface along any field there.", "check_against_measurements": {"summary": "The valence offsets were compared with published measurements on 103 pairs, whatever face was measured, and the conduction offsets on 40, many of them derived from measured gaps. They were 0.91 and 0.93 eV off (root mean square). Half of the valence offsets were within 0.38 eV, but 19 missed by over 1 eV, and the worst by 3.9 eV. Sorted afterwards, those with a face that is said to be made neutral by a partly filled plane, or with a warning of a field, did no better than predicting no change, and those with a gap of over 6 eV were about 1.2 eV off. The work and the dipole are unchecked. About a fifth of the library was added after this comparison: most of its magnets, ordered alloys and semimetals, every crystal of over 24 atoms, and those with Pr, Nd or a noble gas.", "properties": {"valence offset": {"bar": "missed, with a mean error in a change of 0.92 eV, against a bar of 0.35 and 1.76 for predicting no change", "least_change_taken_as_resolved": "0.95 eV"}, "conduction offset": {"bar": "missed, with a mean error in a change of 0.70 eV, against a bar of 0.35 and 1.42 for predicting no change", "least_change_taken_as_resolved": "0.95 eV"}}}, "known_limit": "Our DFT code often warns that a k-mesh, which is shifted off Γ, lacks the crystal's symmetry. For 107 bulk crystals with that warning, the HSE06 gaps were within 0.1 eV of VASP's. Its effect on the slabs is untested.", "warnings": ["Nothing tests how far the two crystals would react in time, or whether this interface could be grown. Other faces, endings or oxygen contents can give very different values."], "caution": "Some of these results are doubtful; see the notes after them.", "substrate": {"formula": "CuInSe2", "space_group": "I-42d", "lattice_lengths_A": [5.786, 5.786, 11.613], "face": "(110)", "cells_in_the_ending": 1, "outer_planes_before_relaxing": "CuInSe₂, CuInSe₂ at 2.2 Å", "on_the_relaxed_bare_face": "each element's outermost atom lies at a depth of 0.0 Å for Se, 0.8 Å for In and 0.9 Å for Cu", "hse06_gap_eV": 0.74, "r2scan_rvv10_gap_without_spin_orbit_coupling_eV": 0.03, "spin_orbit_coupling_included": true, "bare_ionisation_energy_eV": 5.54, "bare_electron_affinity_eV": 4.8}, "film": {"formula": "AlF3", "space_group": "R-3c", "lattice_lengths_A": [4.795, 4.795, 12.48], "face": "(10-14)", "cells_in_the_ending": 1, "outer_planes_before_relaxing": "F₂, Al₂F₂ at 1.0 Å, F₂ at 2.0 Å, F₂ at 2.5 Å", "on_the_relaxed_bare_face": "each element's outermost atom lies at a depth of 0.0 Å for F and 1.4 Å for Al", "note": "The lattice lengths are the unstrained crystal's, and the bare levels the strained film's.", "hse06_gap_eV": 10.75, "r2scan_rvv10_gap_without_spin_orbit_coupling_eV": 9.22, "spin_orbit_coupling_included": false, "bare_ionisation_energy_eV": 13.84, "bare_electron_affinity_eV": 3.09}, "fit": "3 cells of AlF₃(10-14) on 2 of CuInSe₂(110), with [3-2-1-1] along [1-10], in 95.0 Å² and 280 atoms; the film is strained by −1.2% and −3.4% in the plane and +0.3% along its normal", "values": {"valence_offset_eV": -6.91, "conduction_offset_eV": 3.09, "work_of_separation_J_per_m2": 0.58, "shortest_distance_across_A": 2.23, "interface_dipole_eV": 1.38, "alignment": "straddling (type I), with the lower conduction edge in CuInSe₂ and the higher valence edge in CuInSe₂"}, "standard_errors": {}, "definitions": {"valence_offset_eV": "The film's valence edge less the substrate's.", "conduction_offset_eV": "The film's conduction edge less the substrate's.", "work_of_separation_J_per_m2": "The energy to part the interface into two relaxed slabs, with the film still strained.", "shortest_distance_across_A": "The shortest distance between an atom of the substrate and one of the film.", "interface_dipole_eV": "How far joining raises the film's levels against the substrate's, from where a common vacuum level puts them."}, "search": ["the learned potential PET-MAD, with D3's dispersion, relaxed 96 placings of 3 pairs of endings, and has a work of separation of 0.67 J/m² for this one", "CuInSe₂ ends, before relaxing and in one cell of its face, in CuInSe₂, CuInSe₂ at 2.2 Å", "AlF₃ ends, before relaxing and in one cell of its face, in F₂, Al₂F₂ at 1.0 Å, F₂ at 2.0 Å, F₂ at 2.5 Å"], "other_endings": ["in the same DFT with AlF₃ ending in F, F at 0.5 Å, Al₂F₂ at 1.5 Å, F₂ at 2.5 Å (the cut goes through a plane of F₂, and leaves it partly filled, with F), which ranks 0.08 J/m² behind: valence offset −6.66 eV, conduction offset +3.34 eV, dipole +1.63 eV and work of separation 0.51 J/m², with a bare ionisation energy of 13.83 eV for AlF₃ and F–In nearest across (its joined cell's furthest atom, of F, moved 3.03 Å; less sure, for a rearranged joined cell and a rearranged bare slab)", "in the same DFT with AlF₃ ending in F₂, Al₂F₂ at 1.5 Å, F₂ at 2.5 Å, F₂ at 3.0 Å, which ranks 0.16 J/m² behind: valence offset −6.26 eV, conduction offset +3.74 eV, dipole +2.11 eV and work of separation 0.44 J/m², with a bare ionisation energy of 13.92 eV for AlF₃ and F–In nearest across (its joined cell's furthest atom, of F, moved 2.26 Å; less sure, for a rearranged joined cell and a rearranged bare slab)"], "bonding": "shortest distance across 2.23 Å (F–In, the film's atom first); contacts within 1.17 times their covalent radii and 0.7 Å of both atoms' shortest: F–In 2.1 per nm² at 2.23–2.27 Å, Al–Se 2.1 per nm² at 2.61–2.69 Å", "structure": {"cell_A": [[4.713, 6.689, 0.0], [-9.493, 6.689, 0.0], [0.0, 0.0, 56.0]], "symbols": "Se Cu In Se Se Cu In Se Se Cu In Se Se Cu In Se Se Cu In Se Se Cu In Se Se Cu In Se Se Cu In Se Se Cu In Se Se Cu In Se Se Cu In Se Se Cu In Se Se Cu In Se Se Cu In Se Se Cu In Se Se Cu In Se Se Cu In Se Se Cu In Se Se Cu In Se Se Cu In Se Se Cu In Se Se Cu In Se F F Al Al F F F F F F Al Al F F F F F F Al Al F F F F F F Al Al F F F F F F Al Al F F F F F F Al Al F F F F F F Al Al F F F F F F Al Al F F F F F F Al Al F F F F F F Al Al F F F F F F Al Al F F F F F F Al Al F F F F F F Al Al F F F F F F Al Al F F F F F F Al Al F F F F F F Al Al F F F F F F Al Al F F F F F F Al Al F F F F F F Al Al F F F F F F Al Al F F F F F F Al Al F F F F F F Al Al F F F F F F Al Al F F F F F F Al Al F F F F", "substrate_atoms": 88, "positions_from_the_learned_potential_A": [[-4.78, 10.77, 7.07], [-6.83, 9.76, 7.79], [-1.91, 6.52, 7.78], [-6.94, 7.62, 6.9], [1.19, 4.34, 9.12], [-6.18, 6.82, 9.01], [-3.58, 9.95, 9.22], [-3.76, 7.38, 9.35], [-7.21, 7.45, 11.12], [4.7, 6.68, 11.22], [2.36, 3.38, 11.24], [-4.69, 10.96, 11.37], [-3.51, 7.63, 13.16], [-1.2, 3.34, 13.29], [-5.94, 6.69, 13.29], [1.1, 4.08, 13.41], [-4.84, 10.77, 15.21], [2.36, 3.34, 15.33], [0.0, 0.0, 15.33], [-7.06, 7.63, 15.46], [1.24, 4.28, 17.26], [-5.94, 6.69, 17.38], [-3.59, 10.03, 17.38], [-3.65, 7.42, 17.5], [-7.2, 7.42, 19.3], [0.0, 0.0, 19.43], [2.36, 3.34, 19.43], [-4.7, 10.97, 19.55], [-3.51, 7.63, 21.35], [-1.2, 3.34, 21.47], [-5.94, 6.69, 21.47], [1.1, 4.08, 21.59], [-4.8, 10.74, 23.41], [-7.09, 9.97, 23.48], [-4.77, 13.35, 23.52], [-7.03, 7.57, 23.69], [1.17, 4.36, 25.26], [-6.03, 6.71, 25.83], [-3.51, 10.01, 25.6], [-3.68, 7.41, 25.66], [-7.55, 7.31, 27.59], [-4.91, 13.05, 27.09], [-7.05, 9.7, 27.02], [-4.82, 10.78, 27.7], [-2.39, 4.08, 7.07], [0.28, 9.76, 7.79], [-9.01, 6.52, 7.78], [0.16, 7.62, 6.9], [-5.91, 4.34, 9.12], [0.92, 6.82, 9.01], [-1.19, 3.27, 9.22], [3.34, 7.38, 9.35], [-0.11, 7.45, 11.12], [-2.4, 6.68, 11.22], [-4.74, 3.38, 11.24], [-2.3, 4.27, 11.37], [-1.12, 0.94, 13.16], [-3.59, 10.03, 13.29], [1.16, 6.69, 13.29], [-1.29, 10.77, 13.41], [-2.45, 4.08, 15.21], [-0.03, 10.03, 15.33], [-2.39, 6.69, 15.33], [0.05, 7.63, 15.46], [-5.86, 4.28, 17.26], [1.16, 6.69, 17.38], [-1.2, 3.34, 17.38], [3.46, 7.42, 17.5], [-0.1, 7.42, 19.3], [-2.39, 6.69, 19.43], [-0.03, 10.03, 19.43], [-2.31, 4.28, 19.55], [-1.12, 0.94, 21.35], [-3.59, 10.03, 21.47], [1.16, 6.69, 21.47], [-1.29, 10.77, 21.59], [-2.48, 4.05, 23.37], [-0.06, 10.03, 23.53], [-2.45, 6.64, 23.52], [-0.04, 7.63, 23.62], [-5.83, 4.31, 25.45], [0.81, 6.76, 25.69], [-1.17, 3.27, 25.51], [3.22, 7.39, 25.5], [0.24, 7.44, 27.88], [-1.83, 6.72, 27.02], [-4.62, 3.27, 27.51], [-2.21, 4.41, 27.56], [0.94, 2.19, 49.07], [3.81, 5.51, 49.1], [-4.85, 11.87, 47.71], [0.08, 1.84, 47.7], [-8.88, 6.83, 47.66], [-0.62, 3.48, 47.66], [-1.43, 1.33, 46.84], [-3.34, 11.37, 46.85], [3.75, 5.49, 46.21], [0.98, 2.14, 46.2], [-7.09, 8.3, 45.27], [-2.43, 11.64, 45.27], [-1.77, 3.3, 45.26], [-7.72, 6.64, 45.25], [-3.86, 11.16, 44.31], [-0.9, 1.13, 44.31], [-8.03, 8.59, 43.74], [3.26, 5.25, 43.74], [-4.77, 11.46, 42.77], [0.0, 1.42, 42.77], [-8.9, 6.44, 42.77], [-0.58, 3.1, 42.77], [3.29, 7.66, 41.77], [-3.34, 11.0, 41.78], [-5.71, 11.77, 41.26], [0.93, 1.74, 41.26], [-7.13, 7.98, 40.27], [-2.4, 11.32, 40.27], [-1.79, 2.96, 40.27], [-7.7, 6.3, 40.27], [-3.83, 10.87, 39.27], [-0.93, 0.83, 39.27], [-8.06, 8.29, 38.76], [3.29, 4.95, 38.76], [-4.77, 11.18, 37.77], [0.0, 1.15, 37.77], [-4.19, 12.85, 37.76], [-0.58, 2.82, 37.77], [3.29, 7.38, 36.77], [-3.33, 10.72, 36.77], [-5.7, 11.49, 36.26], [0.93, 1.46, 36.26], [-7.12, 7.7, 35.26], [-2.4, 11.04, 35.26], [-1.79, 2.68, 35.26], [-7.7, 6.03, 35.27], [0.91, 3.89, 34.26], [3.79, 7.23, 34.21], [-8.03, 8.01, 33.71], [-6.21, 11.35, 33.71], [-4.76, 10.87, 32.74], [0.06, 0.83, 32.7], [-4.16, 12.53, 32.69], [-0.6, 2.48, 32.7], [3.35, 7.03, 31.7], [1.38, 3.6, 31.8], [-5.71, 11.16, 31.16], [-8.5, 7.77, 31.1], [-6.93, 7.24, 30.23], [2.3, 3.95, 30.38], [-1.87, 2.31, 30.09], [-7.74, 5.61, 30.18], [1.47, 3.76, 28.89], [3.4, 6.84, 28.99], [-3.82, 8.88, 49.07], [-5.66, 5.51, 49.1], [-4.83, 5.18, 47.71], [-4.68, 8.53, 47.7], [-4.14, 6.83, 47.66], [-5.38, 10.17, 47.66], [-6.19, 8.02, 46.84], [-3.31, 4.68, 46.85], [-5.73, 5.49, 46.21], [-3.78, 8.83, 46.2], [-2.36, 8.3, 45.27], [-2.41, 4.95, 45.27], [-6.53, 9.99, 45.26], [-2.98, 6.64, 45.25], [-3.84, 4.47, 44.31], [-5.66, 7.82, 44.31], [-3.3, 8.59, 43.74], [-6.21, 5.25, 43.74], [-4.75, 4.77, 42.77], [-4.76, 8.11, 42.77], [-4.17, 6.44, 42.77], [-5.34, 9.78, 42.77], [-6.18, 7.66, 41.77], [-3.31, 4.31, 41.78], [-5.68, 5.08, 41.26], [-3.83, 8.43, 41.26], [-2.39, 7.98, 40.27], [-2.38, 4.63, 40.27], [-6.55, 9.65, 40.27], [-2.96, 6.3, 40.27], [-3.8, 4.18, 39.27], [-5.69, 7.52, 39.27], [-3.33, 8.29, 38.76], [-6.18, 4.95, 38.76], [-4.75, 4.49, 37.77], [-4.76, 7.84, 37.77], [-4.17, 6.17, 37.76], [-5.34, 9.51, 37.77], [-6.18, 7.38, 36.77], [-3.31, 4.03, 36.77], [-5.68, 4.8, 36.26], [-3.83, 8.15, 36.26], [-2.39, 7.7, 35.26], [-2.38, 4.35, 35.26], [-6.54, 9.37, 35.26], [-2.96, 6.03, 35.27], [-3.81, 10.58, 34.22], [-5.67, 7.2, 34.34], [-3.33, 8.02, 33.74], [-6.18, 4.66, 33.75], [-4.72, 4.18, 32.85], [-4.8, 7.52, 32.83], [-4.14, 5.86, 32.8], [-5.37, 9.21, 32.76], [-6.26, 7.04, 31.91], [-3.38, 10.39, 31.63], [-5.61, 4.56, 31.33], [-3.91, 7.86, 31.3], [-2.56, 7.42, 30.33], [-2.2, 10.75, 30.31], [-6.5, 9.01, 30.19], [-2.88, 5.67, 30.25], [-1.73, 10.75, 28.64], [-5.47, 6.65, 29.58], [0.92, 8.88, 49.07], [-0.93, 5.51, 49.1], [-0.09, 5.18, 47.71], [0.06, 8.53, 47.7], [0.6, 6.83, 47.66], [-0.65, 10.17, 47.66], [-1.45, 8.02, 46.84], [1.42, 4.68, 46.85], [-0.99, 5.49, 46.21], [0.95, 8.83, 46.2], [2.38, 8.3, 45.27], [2.32, 4.95, 45.27], [-1.8, 9.99, 45.26], [1.75, 6.64, 45.25], [0.89, 4.47, 44.31], [-0.92, 7.82, 44.31], [1.44, 8.59, 43.74], [-1.47, 5.25, 43.74], [-0.01, 4.77, 42.77], [-0.02, 8.11, 42.77], [0.57, 6.44, 42.77], [-0.61, 9.78, 42.77], [-1.45, 7.66, 41.77], [1.42, 4.31, 41.78], [-0.95, 5.08, 41.26], [0.91, 8.43, 41.26], [2.35, 7.98, 40.27], [2.36, 4.63, 40.27], [-1.81, 9.65, 40.27], [1.77, 6.3, 40.27], [0.93, 4.18, 39.27], [-0.96, 7.52, 39.27], [1.41, 8.29, 38.76], [-1.45, 4.95, 38.76], [-0.01, 4.49, 37.77], [-0.02, 7.84, 37.77], [0.57, 6.17, 37.76], [-0.61, 9.51, 37.77], [-1.45, 7.38, 36.77], [1.42, 4.03, 36.77], [-0.95, 4.8, 36.26], [0.91, 8.15, 36.26], [2.35, 7.7, 35.26], [2.36, 4.35, 35.26], [-1.81, 9.37, 35.26], [1.77, 6.03, 35.27], [-3.84, 3.85, 34.35], [-0.98, 7.21, 34.22], [1.41, 7.97, 33.72], [-1.49, 4.64, 33.71], [-0.06, 4.16, 32.76], [-0.01, 7.52, 32.74], [0.54, 5.82, 32.7], [-0.6, 9.19, 32.73], [-1.41, 7.03, 31.65], [-3.22, 3.7, 31.94], [-0.92, 4.38, 31.13], [0.93, 7.82, 31.19], [2.36, 7.28, 30.25], [-2.5, 3.95, 30.33], [-1.8, 9.03, 30.38], [1.7, 5.63, 30.36], [-4.05, 3.51, 29.65], [-2.95, 7.67, 28.71]], "relaxed_positions_A": [[-4.78, 10.77, 7.07], [-6.83, 9.76, 7.79], [-1.91, 6.52, 7.78], [-6.94, 7.62, 6.9], [1.19, 4.34, 9.12], [-6.18, 6.82, 9.01], [-3.58, 9.95, 9.22], [-3.76, 7.38, 9.35], [-7.21, 7.45, 11.12], [4.7, 6.68, 11.22], [2.36, 3.38, 11.24], [-4.69, 10.96, 11.37], [-3.51, 7.63, 13.16], [-1.2, 3.34, 13.29], [-5.94, 6.69, 13.29], [1.1, 4.08, 13.41], [-4.84, 10.77, 15.21], [2.36, 3.34, 15.33], [0.0, 0.0, 15.33], [-7.06, 7.63, 15.46], [1.24, 4.28, 17.26], [-5.94, 6.69, 17.38], [-3.59, 10.03, 17.38], [-3.65, 7.42, 17.5], [-7.2, 7.42, 19.3], [0.0, 0.0, 19.43], [2.36, 3.34, 19.43], [-4.7, 10.97, 19.55], [-3.51, 7.63, 21.35], [-1.2, 3.34, 21.47], [-5.94, 6.69, 21.47], [1.1, 4.08, 21.59], [-4.8, 10.73, 23.42], [-7.09, 9.99, 23.48], [-4.76, 13.34, 23.5], [-7.03, 7.59, 23.7], [1.18, 4.39, 25.28], [-5.98, 6.73, 25.81], [-3.5, 10.02, 25.61], [-3.62, 7.41, 25.68], [-7.53, 7.29, 27.61], [-4.89, 13.02, 27.1], [-7.04, 9.68, 26.98], [-4.82, 10.76, 27.74], [-2.39, 4.08, 7.07], [0.28, 9.76, 7.79], [-9.01, 6.52, 7.78], [0.16, 7.62, 6.9], [-5.91, 4.34, 9.12], [0.92, 6.82, 9.01], [-1.19, 3.27, 9.22], [3.34, 7.38, 9.35], [-0.11, 7.45, 11.12], [-2.4, 6.68, 11.22], [-4.74, 3.38, 11.24], [-2.3, 4.27, 11.37], [-1.12, 0.94, 13.16], [-3.59, 10.03, 13.29], [1.16, 6.69, 13.29], [-1.29, 10.77, 13.41], [-2.45, 4.08, 15.21], [-0.03, 10.03, 15.33], [-2.39, 6.69, 15.33], [0.05, 7.63, 15.46], [-5.86, 4.28, 17.26], [1.16, 6.69, 17.38], [-1.2, 3.34, 17.38], [3.46, 7.42, 17.5], [-0.1, 7.42, 19.3], [-2.39, 6.69, 19.43], [-0.03, 10.03, 19.43], [-2.31, 4.28, 19.55], [-1.12, 0.94, 21.35], [-3.59, 10.03, 21.47], [1.16, 6.69, 21.47], [-1.29, 10.77, 21.59], [-2.47, 4.04, 23.39], [-0.06, 10.02, 23.52], [-2.43, 6.65, 23.5], [-0.02, 7.62, 23.64], [-5.82, 4.33, 25.44], [0.83, 6.78, 25.74], [-1.13, 3.23, 25.5], [3.24, 7.36, 25.52], [0.27, 7.46, 27.94], [-1.77, 6.69, 27.03], [-4.58, 3.29, 27.47], [-2.15, 4.4, 27.6], [0.95, 2.2, 49.02], [3.81, 5.53, 49.04], [-4.84, 11.88, 47.66], [0.08, 1.85, 47.65], [-8.87, 6.84, 47.61], [-0.62, 3.49, 47.6], [-1.43, 1.35, 46.79], [-3.33, 11.38, 46.79], [3.75, 5.5, 46.16], [0.98, 2.16, 46.15], [-7.09, 8.31, 45.22], [-2.43, 11.66, 45.22], [-1.77, 3.31, 45.2], [-7.71, 6.65, 45.2], [-3.86, 11.17, 44.26], [-0.9, 1.14, 44.26], [-8.03, 8.6, 43.69], [3.27, 5.26, 43.69], [-4.76, 11.47, 42.72], [0.01, 1.44, 42.72], [-8.9, 6.45, 42.72], [-0.58, 3.11, 42.72], [3.29, 7.67, 41.72], [-3.33, 11.01, 41.72], [-5.7, 11.78, 41.21], [0.93, 1.75, 41.21], [-7.12, 7.99, 40.22], [-2.4, 11.33, 40.22], [-1.78, 2.97, 40.21], [-7.69, 6.32, 40.22], [-3.82, 10.88, 39.22], [-0.93, 0.84, 39.22], [-8.06, 8.3, 38.71], [3.29, 4.96, 38.71], [-4.76, 11.2, 37.71], [0.01, 1.16, 37.71], [-4.18, 12.87, 37.71], [-0.58, 2.83, 37.72], [3.29, 7.4, 36.71], [-3.33, 10.74, 36.72], [-5.7, 11.51, 36.2], [0.94, 1.48, 36.2], [-7.12, 7.71, 35.21], [-2.39, 11.06, 35.21], [-1.78, 2.7, 35.21], [-7.69, 6.04, 35.21], [0.92, 3.92, 34.21], [3.79, 7.26, 34.18], [-8.04, 8.01, 33.68], [-6.2, 11.36, 33.67], [-4.76, 10.89, 32.68], [0.06, 0.86, 32.63], [-4.17, 12.55, 32.68], [-0.59, 2.5, 32.67], [3.34, 7.08, 31.66], [1.39, 3.62, 31.75], [-5.7, 11.17, 31.14], [-8.49, 7.77, 31.07], [-6.9, 7.26, 30.14], [2.32, 3.96, 30.32], [-1.88, 2.33, 30.06], [-7.73, 5.63, 30.17], [1.43, 3.72, 28.87], [3.46, 6.86, 28.99], [-3.81, 8.89, 49.02], [-5.66, 5.53, 49.04], [-4.82, 5.19, 47.66], [-4.67, 8.54, 47.65], [-4.14, 6.84, 47.61], [-5.38, 10.18, 47.6], [-6.19, 8.03, 46.79], [-3.31, 4.69, 46.79], [-5.72, 5.5, 46.16], [-3.78, 8.85, 46.15], [-2.35, 8.31, 45.22], [-2.41, 4.97, 45.22], [-6.53, 10.0, 45.2], [-2.98, 6.65, 45.2], [-3.84, 4.48, 44.26], [-5.65, 7.83, 44.26], [-3.29, 8.6, 43.69], [-6.2, 5.26, 43.69], [-4.74, 4.78, 42.72], [-4.75, 8.12, 42.72], [-4.16, 6.45, 42.72], [-5.34, 9.8, 42.72], [-6.18, 7.67, 41.72], [-3.31, 4.32, 41.72], [-5.68, 5.09, 41.21], [-3.82, 8.44, 41.21], [-2.39, 7.99, 40.22], [-2.37, 4.64, 40.22], [-6.54, 9.66, 40.21], [-2.96, 6.32, 40.22], [-3.8, 4.19, 39.22], [-5.69, 7.53, 39.22], [-3.32, 8.3, 38.71], [-6.18, 4.96, 38.71], [-4.74, 4.51, 37.71], [-4.75, 7.85, 37.71], [-4.16, 6.18, 37.71], [-5.34, 9.52, 37.72], [-6.18, 7.4, 36.71], [-3.31, 4.05, 36.72], [-5.68, 4.82, 36.2], [-3.82, 8.17, 36.2], [-2.38, 7.71, 35.21], [-2.37, 4.37, 35.21], [-6.54, 9.39, 35.21], [-2.96, 6.04, 35.21], [-3.81, 10.6, 34.19], [-5.67, 7.23, 34.29], [-3.34, 8.03, 33.71], [-6.16, 4.67, 33.72], [-4.7, 4.2, 32.78], [-4.8, 7.54, 32.77], [-4.14, 5.89, 32.76], [-5.36, 9.23, 32.74], [-6.27, 7.07, 31.87], [-3.39, 10.41, 31.6], [-5.63, 4.57, 31.31], [-3.89, 7.88, 31.27], [-2.54, 7.45, 30.28], [-2.2, 10.77, 30.26], [-6.46, 9.02, 30.19], [-2.85, 5.72, 30.22], [-1.74, 10.77, 28.61], [-5.43, 6.63, 29.58], [0.92, 8.89, 49.02], [-0.92, 5.53, 49.04], [-0.09, 5.19, 47.66], [0.06, 8.54, 47.65], [0.6, 6.84, 47.61], [-0.64, 10.18, 47.6], [-1.45, 8.03, 46.79], [1.43, 4.69, 46.79], [-0.99, 5.5, 46.16], [0.96, 8.85, 46.15], [2.38, 8.31, 45.22], [2.33, 4.97, 45.22], [-1.79, 10.0, 45.2], [1.76, 6.65, 45.2], [0.9, 4.48, 44.26], [-0.92, 7.83, 44.26], [1.44, 8.6, 43.69], [-1.47, 5.26, 43.69], [-0.01, 4.78, 42.72], [-0.02, 8.12, 42.72], [0.57, 6.45, 42.72], [-0.6, 9.8, 42.72], [-1.44, 7.67, 41.72], [1.43, 4.32, 41.72], [-0.94, 5.09, 41.21], [0.91, 8.44, 41.21], [2.35, 7.99, 40.22], [2.36, 4.64, 40.22], [-1.81, 9.66, 40.21], [1.78, 6.32, 40.22], [0.94, 4.19, 39.22], [-0.95, 7.53, 39.22], [1.41, 8.3, 38.71], [-1.44, 4.96, 38.71], [-0.01, 4.51, 37.71], [-0.02, 7.85, 37.71], [0.57, 6.18, 37.71], [-0.6, 9.52, 37.72], [-1.44, 7.4, 36.71], [1.43, 4.05, 36.72], [-0.94, 4.82, 36.2], [0.91, 8.17, 36.2], [2.35, 7.71, 35.21], [2.36, 4.37, 35.21], [-1.81, 9.39, 35.21], [1.78, 6.04, 35.21], [-3.83, 3.87, 34.3], [-0.97, 7.24, 34.18], [1.41, 7.99, 33.69], [-1.46, 4.66, 33.68], [-0.05, 4.18, 32.68], [-0.01, 7.54, 32.68], [0.54, 5.85, 32.66], [-0.58, 9.21, 32.72], [-1.4, 7.05, 31.62], [-3.2, 3.76, 31.89], [-0.91, 4.42, 31.08], [0.94, 7.82, 31.17], [2.35, 7.31, 30.17], [-2.49, 3.99, 30.24], [-1.79, 9.06, 30.36], [1.73, 5.64, 30.31], [-4.07, 3.56, 29.63], [-2.99, 7.74, 28.7]], "largest_force_eV_per_A": 0.189}, "notes_on_the_results": {"warnings": ["r²SCAN all but closes CuInSe₂'s gap, so its edges are less sure.", "The joined cell has rearranged, moving an atom of F in AlF₃ by 2.2 Å, and another search could end elsewhere."]}, "run_times": ["structure search with the learned potential PET-MAD and D3 (280 atoms): 1,416 s on 16 vCPUs (Intel Xeon).", "r²SCAN+rVV10 potentials and edges of a bulk crystal in our DFT code, 2 runs (8 atoms): 9 to 10 s each on 16 vCPUs (AMD EPYC).", "HSE06 band edges of a bulk crystal in our DFT code, 2 runs (8 atoms): 10 to 13 s each on 16 vCPUs (AMD EPYC, Intel Xeon).", "r²SCAN+rVV10 relaxation of a slab in our DFT code, 7 runs (88 to 280 atoms): 289 to 3,026 s each on 16 vCPUs (AMD EPYC, Intel Xeon).", "r²SCAN+rVV10 single point of a slab in our DFT code, 7 runs (88 to 280 atoms): 92 to 1,162 s each on 16 vCPUs (AMD EPYC, Intel Xeon)."]}